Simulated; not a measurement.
{"material": "A monolayer of AgInP₂Se₆, of CuInP₂S₆'s type, with 180° walls", "method": "Plane-wave PAW DFT in VASP, with static nuclei and no spin or spin–orbit coupling, for a free-standing layer. The layer's type of structure is assumed, and it may never have been made in that form. Stripes of the two polarities, with two uncharged walls along the first lattice vector, are relaxed in LDA, each on its own uniform layer's lattice, at 400 eV and 5×2 k-points in the wider cell. The starts aren't shaken, so a wall may be at a minimum or at the top of its barrier to motion, and no reconstruction was searched for. The FFT grids are set by hand, so that compared runs share them, and VASP warns wherever one is under its accurate size.", "definitions": "The cell is hexagonal, with 10 atoms. The polar shift is the height of the mobile ion (Cu or Ag) over the middle of the chalcogens' two planes. A wall's energy is half the stripes' over the uniform layer's in the same cell, per length, and is negative if stripes are preferred. The stripes' stray fields and the layer's bending add to it, so it goes on changing with their width. It's a lone wall's only where the stripes reach nearly the whole uniform shift. Its width is twice the uniform shift over the steepest gradient between rows, and so can't be much under their spacing.", "known_errors": ["These walls weren't checked against measurements. Their energy follows the depth of the polar well, which differs widely between the methods."], "doubts": ["Some of these results are doubtful; see the notes after them."], "walls that start between two rows of mobile ions, in a period of 2 cells": {"the_stripes_vanish_in": ["LDA"]}, "walls that start between two rows of mobile ions, in a period of 4 cells": {"the_stripes_vanish_in": ["LDA"]}, "notes_on_the_results": {"doubts": ["In LDA even the wider stripes vanish as they relax, so no wall is given. Stripes that were wider still might survive.", "No result for r²SCAN+rVV10: The layer has no polar well, and so no wall.", "No result for PBEsol: The layer has no polar well, and so no wall."]}, "run_times": ["r²SCAN+rVV10 relaxation in VASP, 2 runs (10 atoms): 453 to 1,775 s each on 16 vCPUs (AMD EPYC).", "r²SCAN+rVV10 relaxation in VASP (10 atoms): 162 s on 8 vCPUs (AMD EPYC).", "PBEsol relaxation in VASP, 2 runs (10 atoms): 50 to 1,349 s each on 8 vCPUs (AMD EPYC).", "LDA relaxation in VASP, 2 runs (10 atoms): 201 to 1,078 s each on 8 vCPUs (AMD EPYC).", "LDA relaxation in VASP, 3 runs (10 to 20 atoms): 498 to 1,327 s each on 16 vCPUs (AMD EPYC).", "LDA relaxation in VASP, 4 runs (40 atoms): 254 to 1,866 s each on 32 vCPUs (AMD EPYC)."]}